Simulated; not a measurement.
{"reaction": "RhCl3 + SiHCl3 → Rh(SiCl3)Cl2 + HCl", "what": "Silylation in the gas: the SiCl3 of SiHCl3 takes the place of Cl on Rh, and that leaves with its H.", "about": "One reaction of two uncharged molecules in the gas. The first is a precursor for atomic layer or chemical vapour deposition, a fragment of one or the product of its earlier exchanges, and the other a co-reactant, etchant, by-product or radical that it may meet. Such reactions run where doses overlap, and are only analogues of those on a surface. The reaction was listed by rule, so the same pair may react faster in another way, and its molecules may never have been made. Each is taken as a monomer, though some, such as BH3 and many of Al's, dimerise. Formulas show which atoms are joined, and no multiple bonds.", "method": {"program": "PySCF 2.15.1, in Gaussian basis sets with density fitting. Elements beyond Kr have scalar-relativistic core potentials, and lighter ones no relativity.", "search": "The learned potential OrbMol-v2 searched each molecule's shapes, conformers and spins. It sought the path from random guesses with the bonds half made, and by drawing the free molecules together, and followed each saddle down on both sides. Isomers of one complex are taken to interconvert freely.", "structures": "The lowest few forms of each molecule and the lowest path's saddles were relaxed in ωB97X-D3(BJ), in def2-TZVP with def2-SVP on C and H. So were that path's intermediates, and the reactants' complex and the deepest one where the potential binds them by over 34 kJ/mol, in one whole spin. That functional also gave the harmonic vibrations (by finite differences), the dipoles, the Mayer bond orders and the Hirshfeld charges, whose free atoms are spherical, spin-restricted Hartree–Fock ones.", "energies": "Single points on those structures in def2-TZVPD, with no counterpoise correction. ωB97M-V is the main method, and each molecule has the spin that is lowest in it. Open shells are unrestricted, and so is a singlet saddle, pair's complex or molecule with a partly filled d shell, where ωB97X-D3(BJ) finds that lower. Those states were tested for stability only in that functional, from which the others start. The d⁰ molecules of Cr, Ru and Os were tested too, unless a doubt says otherwise, but are taken as open shells only where all four functionals prefer that by 8 kJ/mol or more, since exact exchange favours it. Other singlet molecules are restricted and untested. r²SCAN has no exact exchange, and usually puts barriers too low. Spin–orbit coupling is left out, but for the levels of free O, OH and halogen atoms, which are from separate first-order PBE0 runs in our DFT code.", "CCSD(T)": "On restricted Hartree–Fock orbitals with a frozen core, in def2-TZVPP, plus MP2's change on going to def2-QZVPP. It isn't extrapolated to a complete basis. Transition metals' outer s and p shells, and the d shells of Ga to Br and In to I, are correlated in these valence bases with no counterpoise correction, which overbinds their saddles and complexes (by up to 26 kJ/mol, or 39%, in a few tests in MP2).", "thermal_terms": "Ideal gases at 1 bar, of rigid rotors with unscaled harmonic vibrations, each in one conformer. The entropy of modes under about 100 cm⁻¹ is damped by Grimme's formula. All the methods share these terms.", "rates": "Transition-state theory from the free reactants over each saddle, with Eckart's tunnelling. That is in series with their meeting, as hard spheres 5 Å across, and with the products' parting, by detailed balance with such a meeting (or for a single product, with its falling apart at kT/h). They're forward rates, in the limit of high pressure, with any complex in a steady state. An error of 10 kJ/mol changes one eightfold at 300 °C. The shared entropies' error can be tenfold too, and isn't in the spread."}, "known_errors": ["Against measurements on small molecules, ωB97M-V missed three of our five marks. Its reaction enthalpies are off by 7 kJ/mol on average (8%) in 27 cases with no transition metal, which passed, and by 20 (24%) in 14 with one, which missed. Its 16 rates of abstraction are off threefold on average, which passed. Its 12 other rates are off twentyfold, and their changes between like cases by 106%, which missed. The worst are its only two of transition metals: Ti(NMe2)4 with NH3 is ten million times too slow, for no known reason, and Fe(CO)4 with H2, which changes spin, 20,000 times too fast. Its 20 activation energies are off by 7 kJ/mol (42%), which missed. In that order CCSD(T), which lacks that Ti case, is off by 6%, 16%, elevenfold, eightfold and 21%. Four more cases have no calculated rate. Nearly all the rates are of silanes and germanes, and none is of Mo, W, Ru, Rh or Ir, nor of an exchange between centres, a silylation, an addition to an oxo or a transfer of O.", "In 47 random cases with a rate, most of them small, a separate search from other random starts gave one over ten times higher in 1 (2%), by 300,000 times, and over ten times lower in 2.", "DFT refines only the potential's lowest saddle for a stage, unless that fails. "], "molecules": {"RhCl3": {"spin": "singlet", "other_spins_over_it_kJ_mol": {"triplet": {"ωB97M-V": 8.6, "PW6B95-D3(BJ)": -3.1, "PBE0-D3(BJ)": -10.5, "r²SCAN-D4": -22.6}, "quintet": {"ωB97M-V": 30.4, "PW6B95-D3(BJ)": 22.2, "PBE0-D3(BJ)": 11.1, "r²SCAN-D4": -10.9}}, "reacting_bonds": ["Rh–Cl 2.16 Å, order 1.09"], "charges_e": ["Rh +0.47"], "dipole_D": 2.44, "symmetry_number": 3}, "SiHCl3": {"spin": "singlet", "reacting_bonds": ["H–Si 1.47 Å, order 0.94"], "dipole_D": 0.83, "symmetry_number": 3}, "Rh(SiCl3)Cl2": {"spin": "singlet", "other_spins_over_it_kJ_mol": {"triplet": {"ωB97M-V": 6.4, "PW6B95-D3(BJ)": 2.9, "PBE0-D3(BJ)": -2.1, "r²SCAN-D4": -6.6}}, "reacting_bonds": ["Rh–Si 2.22 Å, order 1.08"], "charges_e": ["Rh +0.35"], "dipole_D": 2.73, "symmetry_number": 1}, "HCl": {"spin": "singlet", "reacting_bonds": ["H–Cl 1.28 Å, order 0.99"], "dipole_D": 1.26, "symmetry_number": 1}}, "reaction_enthalpy_at_298_K_kJ_mol": {"ωB97M-V": -90.1, "PW6B95-D3(BJ)": -84.9, "PBE0-D3(BJ)": -87.9, "r²SCAN-D4": -75.8, "CCSD(T)": -88.1, "range": "14.3 kJ/mol, 17% of their mean size", "signs": "agree"}, "of_which_zero_point_kJ_mol": -5.3, "reaction_entropy_at_298_K_J_mol_K": -19.8, "ωB97M-V_reaction_free_energy_at_1_bar_kJ_mol": {"100 °C": -82.0, "200 °C": -79.3, "300 °C": -76.6, "400 °C": -73.9}, "paths": [{"whole_spin": "singlet", "tries": 240, "path": "The lowest found. A lower one may exist.", "stages": [{"saddle_between": "the reactants' complex and the products' complex, by descents in DFT", "imaginary_mode_cm-1": "540i", "enthalpy_over_the_free_reactants_at_298_K_kJ_mol": {"ωB97M-V": -57.2, "PW6B95-D3(BJ)": -58.4, "PBE0-D3(BJ)": -69.1, "r²SCAN-D4": -78.5, "CCSD(T)": -74.1, "range": "21.3 kJ/mol, 32% of their mean size", "signs": "agree"}, "of_which_zero_point_kJ_mol": -4.0, "entropy_at_298_K_J_mol_K": -172.3, "parting": ["Rh–Cl 2.25 Å, order 0.87", "H–Si 2.12 Å, order 0.16"], "forming": ["Rh–Si 2.23 Å, order 0.98", "H–Cl 1.84 Å, order 0.25"], "other_bonds_between_the_two": ["Rh–H 1.54 Å, order 0.57", "Rh–Cl 2.52 Å, order 0.42"], "charge_on_the_first_reactants_atoms_e": -0.35, "structure_Å": "Rh 0.00 0.00 0.00; Cl 1.83 1.30 0.15; Cl 1.14 -1.81 0.78; Cl -1.31 1.81 -0.49; Cl 0.60 -2.52 -2.60; Si -0.49 -0.98 -1.94; H 1.02 0.26 -1.13; Cl -1.16 0.06 -3.49; Cl -1.94 -1.51 -0.57"}], "lowest_complexes_found": [{"what": "the products' complex", "enthalpy_over_the_free_reactants_at_298_K_kJ_mol": {"ωB97M-V": -159.6, "PW6B95-D3(BJ)": -151.7, "PBE0-D3(BJ)": -157.7, "r²SCAN-D4": -146.2, "range": "13.4 kJ/mol, 9% of their mean size", "signs": "agree"}, "entropy_at_298_K_J_mol_K": -156.3, "parting": ["Rh–Cl 2.44 Å, order 0.50", "H–Si 3.65 Å, order 0.00"], "forming": ["Rh–Si 2.21 Å, order 1.07", "H–Cl 1.30 Å, order 0.90"], "charge_on_the_first_reactants_atoms_e": -0.12}, {"what": "the reactants' complex", "enthalpy_over_the_free_reactants_at_298_K_kJ_mol": {"ωB97M-V": -55.2, "PW6B95-D3(BJ)": -56.6, "PBE0-D3(BJ)": -65.5, "r²SCAN-D4": -76.2, "range": "21.0 kJ/mol, 33% of their mean size", "signs": "agree"}, "entropy_at_298_K_J_mol_K": -170.2, "parting": ["Rh–Cl 2.22 Å, order 1.00", "H–Si 1.88 Å, order 0.28"], "forming": ["Rh–Si 2.27 Å, order 0.83", "H–Cl 2.26 Å, order 0.06"], "other_bonds_between_the_two": ["Rh–H 1.53 Å, order 0.63", "Rh–Cl 2.56 Å, order 0.38"], "charge_on_the_first_reactants_atoms_e": -0.36}]}], "rates": {"°C": [100, 200, 300, 400], "log10_rate_constant_cm3_per_molecule_and_s": {"ωB97M-V": [-9.6, -9.7, -10.1, -10.6], "PW6B95-D3(BJ)": [-9.6, -9.6, -10.0, -10.5], "PBE0-D3(BJ)": [-9.6, -9.6, -9.6, -9.9], "r²SCAN-D4": [-9.6, -9.6, -9.5, -9.6], "CCSD(T)": [-9.6, -9.6, -9.6, -9.7], "range": [0.0, 0.1, 0.6, 1.0]}, "ωB97M-V_log10_chance_per_collision": [0.0, -0.1, -0.6, -1.1], "ωB97M-V_limited_at_300_°C_by": "a saddle", "ωB97M-V_tunnelling_factor_at_the_highest_saddle": [1.0, 1.0, 1.0, 1.0]}, "doubts": ["Some of these results are doubtful; see the notes after them."], "notes_on_the_results": {"doubts": ["RhCl3 is lower as a triplet in PW6B95-D3(BJ) (3 kJ/mol) and PBE0-D3(BJ) (10 kJ/mol) and r²SCAN-D4 (23 kJ/mol), but every method's values are for the singlet.", "RhCl3 is lower as a quintet in r²SCAN-D4 (11 kJ/mol), but every method's values are for the singlet.", "Rh(SiCl3)Cl2 is lower as a triplet in PBE0-D3(BJ) (2 kJ/mol) and r²SCAN-D4 (7 kJ/mol), but every method's values are for the singlet.", "Its highest saddle lies below the free reactants in electronic energy, where transition-state theory overstates the rate. No barrier was sought on the way into the complex before it."]}, "run_times": ["search over shapes, conformers and spins, with the learned potential OrbMol-v2, 4 runs (2 to 7 atoms): 10 to 47 s each on 4 vCPUs (AMD EPYC).", "ωB97X-D3(BJ) relaxations and vibrations, and single points in four functionals, in PySCF, 2 runs (4 to 7 atoms): 2,170 to 7,352 s each on 16 vCPUs (AMD EPYC).", "ωB97X-D3(BJ) relaxations and vibrations, and single points in four functionals, in PySCF (5 atoms): 83 s on 8 vCPUs (Intel Xeon).", "ωB97X-D3(BJ) relaxations and vibrations, and single points in four functionals, in PySCF (2 atoms): 8 s on 4 vCPUs (AMD EPYC).", "search for a reaction's path, with the learned potential OrbMol-v2, 2 runs (9 atoms): 215 to 520 s each on 16 vCPUs (AMD EPYC).", "ωB97X-D3(BJ) saddle search and vibrations, and single points in four functionals, in PySCF (9 atoms): 2,694 s on 16 vCPUs (AMD EPYC).", "ωB97X-D3(BJ) relaxation of a complex, its vibrations, and single points in four functionals, in PySCF, 2 runs (9 atoms): 960 to 1,284 s each on 16 vCPUs (AMD EPYC).", "CCSD(T) in a triple-zeta basis, and MP2 in that and a quadruple-zeta one, in PySCF, 2 runs (7 to 9 atoms): 1,638 to 2,655 s each on 16 vCPUs (AMD EPYC, Intel Xeon).", "CCSD(T) in a triple-zeta basis, and MP2 in that and a quadruple-zeta one, in PySCF (4 atoms): 411 s on 8 vCPUs (AMD EPYC).", "CCSD(T) in a triple-zeta basis, and MP2 in that and a quadruple-zeta one, in PySCF, 2 runs (2 to 5 atoms): 4 to 143 s each on 4 vCPUs (AMD EPYC).", "search for forms with a further donor on the metal, with the learned potential OrbMol-v2 (7 atoms): 17 s on 8 vCPUs (AMD EPYC)."]}